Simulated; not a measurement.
{"series": "Wet etching by OH⁻, with 3 further water molecules: M(OH)₂(H₂O)–SbH₂", "what_changes": "the element M", "about": "These values are gathered from the members' own records, and the series may have further members that aren't given here. A pair of members is compared in the methods that have both. The methods disagree on it if two put it in opposite orders, each by more than any stated margin, and it's otherwise too close to tell if one is within that margin. Signs are counted likewise. A percentage is null where the mean size is within the margin. Agreement between methods doesn't show that they're right.", "quantities": [{"quantity": "the free-energy barrier at 25 °C, in kJ/mol, as the largest rise from the separate reactants, their complex or an intermediate", "methods_and_checks": ["Each cluster is a free molecule, whose name gives the bond that breaks after a dash, or as atoms 1 and 2 of its SMILES, and one step's rate isn't a film's etch rate. The functionals' values are def2-TZVPD single points by PySCF 2.15.1, in SMD water unless another continuum is named, on B3LYP-D4's structures, which a learned potential proposed, and with B3LYP-D4's vibrations. Any CCSD(T) is Psi4 1.11's DLPNO, with MP2's correction to the basis limit and ωB97M-V's solvation. The separate reactants are the cluster alone, and the etchant with its waters, each at 1 mol/L but for water, which is pure. Every method's barrier is along the path whose top is the lowest found by ωB97M-V, though it may start from a minimum beside that path, and every method's highest free energy is on that same path, which needn't be the lowest by the other methods. These calculations missed their check against measurements. ωB97M-V's barriers are 13 kJ/mol (17%) off on average for molecules in water, and order 49 of 53 clearly different pairs rightly, but its differences are about as far off as the measured ones are large. Against films' etch rates it's 27 kJ/mol (30%) off for Si, Ge and their compounds, and 44 (54%) too low for metals' oxides. It orders only 24 of 35 clear pairs of films rightly, and wrongly makes nitride faster than silica in dilute HF, and Ge slower than Si in H₂O₂.", "A metal starts with at most four neighbours here, fewer than it has in many solids, and so may react far more easily than its film. Its levels include its uptake of water, which is taken to be fast, so they aren't like for like with a nonmetal's. It can take up only the case's own few waters, which it shares with any second metal, so it may still have too few.", "Water's own path also runs in such a bath, so a barrier above water's doesn't mean that this etchant slows the step."], "members": [{"member": "Al(OH)₂(H₂O)–SbH₂", "note": "Hydrolysis.", "ωB97M-V": 10.7, "PBE0-D3(BJ)": 9.4, "r²SCAN-D4": 5.7, "LC-ωPBE-D3(BJ)": 9.9, "ωB97M-V in C-PCM": 11.8}, {"member": "Ga(OH)₂(H₂O)–SbH₂", "note": "Hydrolysis.", "ωB97M-V": 76.0, "PBE0-D3(BJ)": 75.5, "r²SCAN-D4": 75.3, "LC-ωPBE-D3(BJ)": 78.7, "ωB97M-V in C-PCM": 74.9}, {"member": "In(OH)₂(H₂O)–SbH₂", "note": "Hydrolysis.", "ωB97M-V": 124.1, "PBE0-D3(BJ)": 131.0, "r²SCAN-D4": 114.9, "LC-ωPBE-D3(BJ)": 120.9, "ωB97M-V in C-PCM": 119.8}], "agreement": {"margin": 4.0, "all methods": {"on_each_member's_sign": {"agree": 3, "disagree": 0}, "on_each_pair's_order": {"agree": 3, "disagree": 0}}, "PBE0-D3(BJ) against ωB97M-V": {"on_each_member's_sign": {"agree": 3, "disagree": 0}, "on_each_pair's_order": {"agree": 3, "disagree": 0}, "mean_difference": 1.7, "mean_absolute_difference_as_percent_of_the_mean_size": 4.1, "mean_absolute_difference_in_changes_between_members_as_percent_of_their_mean_size": 7.2}, "r²SCAN-D4 against ωB97M-V": {"on_each_member's_sign": {"agree": 3, "disagree": 0}, "on_each_pair's_order": {"agree": 3, "disagree": 0}, "mean_difference": -4.97, "mean_absolute_difference_as_percent_of_the_mean_size": 7.1, "mean_absolute_difference_in_changes_between_members_as_percent_of_their_mean_size": 7.5}, "LC-ωPBE-D3(BJ) against ωB97M-V": {"on_each_member's_sign": {"agree": 3, "disagree": 0}, "on_each_pair's_order": {"agree": 3, "disagree": 0}, "mean_difference": -0.433, "mean_absolute_difference_as_percent_of_the_mean_size": 3.2, "mean_absolute_difference_in_changes_between_members_as_percent_of_their_mean_size": 5.2}, "ωB97M-V in C-PCM against ωB97M-V": {"on_each_member's_sign": {"agree": 3, "disagree": 0}, "on_each_pair's_order": {"agree": 3, "disagree": 0}, "mean_difference": -1.43, "mean_absolute_difference_as_percent_of_the_mean_size": 3.1, "mean_absolute_difference_in_changes_between_members_as_percent_of_their_mean_size": 4.8}}}, {"quantity": "the path's highest free energy above the separate reactants at 25 °C, in kJ/mol", "methods_and_checks": ["Each cluster is a free molecule, whose name gives the bond that breaks after a dash, or as atoms 1 and 2 of its SMILES, and one step's rate isn't a film's etch rate. The functionals' values are def2-TZVPD single points by PySCF 2.15.1, in SMD water unless another continuum is named, on B3LYP-D4's structures, which a learned potential proposed, and with B3LYP-D4's vibrations. Any CCSD(T) is Psi4 1.11's DLPNO, with MP2's correction to the basis limit and ωB97M-V's solvation. The separate reactants are the cluster alone, and the etchant with its waters, each at 1 mol/L but for water, which is pure. Every method's barrier is along the path whose top is the lowest found by ωB97M-V, though it may start from a minimum beside that path, and every method's highest free energy is on that same path, which needn't be the lowest by the other methods. These calculations missed their check against measurements. ωB97M-V's barriers are 13 kJ/mol (17%) off on average for molecules in water, and order 49 of 53 clearly different pairs rightly, but its differences are about as far off as the measured ones are large. Against films' etch rates it's 27 kJ/mol (30%) off for Si, Ge and their compounds, and 44 (54%) too low for metals' oxides. It orders only 24 of 35 clear pairs of films rightly, and wrongly makes nitride faster than silica in dilute HF, and Ge slower than Si in H₂O₂.", "A metal starts with at most four neighbours here, fewer than it has in many solids, and so may react far more easily than its film. Its levels include its uptake of water, which is taken to be fast, so they aren't like for like with a nonmetal's. It can take up only the case's own few waters, which it shares with any second metal, so it may still have too few.", "Water's own path also runs in such a bath, so a barrier above water's doesn't mean that this etchant slows the step."], "members": [{"member": "Al(OH)₂(H₂O)–SbH₂", "ωB97M-V": -60.6, "PBE0-D3(BJ)": -55.8, "r²SCAN-D4": -62.3, "LC-ωPBE-D3(BJ)": -47.4, "ωB97M-V in C-PCM": -84.2}, {"member": "Ga(OH)₂(H₂O)–SbH₂", "ωB97M-V": 28.2, "PBE0-D3(BJ)": 26.2, "r²SCAN-D4": 21.5, "LC-ωPBE-D3(BJ)": 34.9, "ωB97M-V in C-PCM": 5.4}, {"member": "In(OH)₂(H₂O)–SbH₂", "ωB97M-V": 90.3, "PBE0-D3(BJ)": 94.9, "r²SCAN-D4": 74.7, "LC-ωPBE-D3(BJ)": 90.3, "ωB97M-V in C-PCM": 60.9}], "agreement": {"margin": 4.0, "all methods": {"on_each_member's_sign": {"agree": 3, "disagree": 0}, "on_each_pair's_order": {"agree": 3, "disagree": 0}}, "PBE0-D3(BJ) against ωB97M-V": {"on_each_member's_sign": {"agree": 3, "disagree": 0}, "on_each_pair's_order": {"agree": 3, "disagree": 0}, "mean_difference": 2.47, "mean_absolute_difference_as_percent_of_the_mean_size": 6.4, "mean_absolute_difference_in_changes_between_members_as_percent_of_their_mean_size": 4.5}, "r²SCAN-D4 against ωB97M-V": {"on_each_member's_sign": {"agree": 3, "disagree": 0}, "on_each_pair's_order": {"agree": 3, "disagree": 0}, "mean_difference": -8.0, "mean_absolute_difference_as_percent_of_the_mean_size": 13.4, "mean_absolute_difference_in_changes_between_members_as_percent_of_their_mean_size": 9.2}, "LC-ωPBE-D3(BJ) against ωB97M-V": {"on_each_member's_sign": {"agree": 3, "disagree": 0}, "on_each_pair's_order": {"agree": 3, "disagree": 0}, "mean_difference": 6.63, "mean_absolute_difference_as_percent_of_the_mean_size": 11.1, "mean_absolute_difference_in_changes_between_members_as_percent_of_their_mean_size": 8.7}, "ωB97M-V in C-PCM against ωB97M-V": {"on_each_member's_sign": {"agree": 3, "disagree": 0}, "on_each_pair's_order": {"agree": 3, "disagree": 0}, "mean_difference": -25.3, "mean_absolute_difference_as_percent_of_the_mean_size": 42.3, "mean_absolute_difference_in_changes_between_members_as_percent_of_their_mean_size": 4.4}}}]}